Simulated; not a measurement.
{"formula": "GdBi2O4At", "space_group": "P4/mmm", "property": "magnetic ground state among collinear orders", "method": {"name": "r²SCAN", "program": "our DFT code", "known_error": "On compounds whose moments are Gd's in our tests, it told rightly whether a magnet has a net moment or is an antiferromagnet in 74 of 88, and gave a net moment to 14 of the 68 antiferromagnets."}, "notes": ["The moments are spins alone, and a site's is that within a sphere whose radius is about 0.4 of its atom's shortest bond.", "The values with spin–orbit coupling rest on a further run, with no atom moved and the spins started along c. All the others leave it out.", "Nearly all the compounds of At from which the hull is built are copies of like elements' compounds, so a missing competing phase is likelier than usual.", "Spin–orbit coupling, left out unless a result names it, is strong in At. In our r²SCAN tests it raised four astatides' formation energies by 0.2 eV per At atom, lowered KAtF₄'s by as much, and narrowed the astatides' gaps by up to 0.9 eV.", "The ground state's two gaps alone don't show whether spin–orbit coupling has inverted the bands.", "With spin–orbit coupling a gap in r²SCAN is usually too narrow, unless the bands are inverted, so it needn't be nearer the real one than the gap without."], "caution": "Some of these results are doubtful; see the notes after them.", "structure": {"cell": {"a": 3.95, "c": 9.862}, "sites": [["Gd", "1a", 0, 0, 0], ["Bi", "2h", 0.5, 0.5, 0.2512], ["O", "4i", 0, 0.5, 0.1423], ["At", "1b", 0, 0, 0.5]], "relaxed_in": "r²SCAN", "starting_structure": "a guess, made by putting other elements into another crystal's structure, with its cell estimated from like compounds, by learned potentials and a fit to DFT's volumes"}, "values": {"magnetic_order": "antiferromagnetic", "kind_of_order_is_decided_in_this_method": false, "net_moment_μB_per_formula_unit": 0.0, "site_moments_μB": {"Gd": [6.9, -6.9]}, "with_spin_orbit": {"sizes_of_spin_moments_μB": {"Gd": 6.86}}, "without_it_on_the_same_k_points": {"sizes_of_spin_moments_μB": {"Gd": 6.9}}, "list_of_orders": [{"order": "the ground state's order (spins opposed in all of the Gd–Gd pairs at 3.95 Å and all at 9.86 Å)", "energy_meV_per_magnetic_atom": -0.6}, {"order": "spins opposed in all of the Gd–Gd pairs at 3.95 Å and none at 9.86 Å", "energy_meV_per_magnetic_atom": -0.5}, {"order": "spins opposed in half of the Gd–Gd pairs at 3.95 Å and all at 9.86 Å", "energy_meV_per_magnetic_atom": -0.5}, {"order": "spins opposed in half of the Gd–Gd pairs at 3.95 Å and none at 9.86 Å", "energy_meV_per_magnetic_atom": -0.4}, {"order": "parallel spins", "energy_meV_per_magnetic_atom": 0}]}, "ground_state": {"method": "r²SCAN", "program": "our DFT code", "energy_above_hull_meV_per_atom": 0}, "repeats": [{"of": "relaxation and ground state", "report": ["VASP relaxed GdBi₂O₄At again in r²SCAN, from our DFT code's structure but with its own starting spins, with VASP's own PAW files and energies of the elements. Our DFT code's values are in brackets.", "It has space group P4/mmm, with a = 3.952 Å (3.950 Å), c = 9.862 Å (9.862 Å), and no atom shifted by more than 0.002 Å within the cell.", "Formation energy: −2.007 eV per atom (−2.005).", "Volume: 19.25 Å³ per atom (19.23).", "Net moment: 7.00 μB per formula unit (0.00).", "Largest site moment: 6.90 μB (6.90).", "Magnetism: undecided, since the lowest states are too close to rank with confidence. One has opposed spins and no net moment, and the results here are for another, which is ferromagnetic, with a net moment of 7.00 μB per formula unit (μ₀M = 0.530 T). The moments within atomic spheres, whose radii are about 0.4 of each atom's shortest bond and so grow with it, are Gd 6.90 μB.", "No state is clearly lower than this one, of those found from six collinear starts. On the structure relaxed from parallel spins, rougher runs with fewer k-points give the states these energies in meV per Gd, by the share of Gd–Gd pairs that are opposed: all at 3.95 Å and all at 9.86 Å, −5.3; half at 3.95 Å and all at 9.86 Å, −3.1; all at 3.95 Å and none at 9.86 Å, −2.4; half at 3.95 Å and none at 9.86 Å, −0.7; parallel, 0. With each relaxed and with the full k-points, the best other state lies 0.5 meV per Gd lower. That is within these runs' error, and here parallel spins are shown. The list leaves out further states, from −0.4 up.", "VASP gave no result for the bands, so that hasn't been repeated."], "run_times": {"this_calculation": ["VASP, r²SCAN single point, 8 runs (spin-polarised): from 98 s (8 atoms, 32 k-points, light settings) to 14 min (16 atoms, 32 k-points, light settings) on 4 vCPUs, summing to 68 min.", "VASP, r²SCAN single point (16 atoms, 64 k-points, spin-polarised): 23 min on 16 vCPUs (Intel Xeon).", "The learned potential PET-OMat, finite-difference Hessian to precondition DFT's relaxation, 3 runs: from 8 s to 10 s (both of those: 8 atoms) on 4 vCPUs (AMD EPYC), summing to 26 s.", "VASP, r²SCAN relaxation, 4 runs (spin-polarised): from 11 min (8 atoms, 128 k-points, 3 steps) to 42 min (16 atoms, 64 k-points, 3 steps) on 16 vCPUs, summing to 83 min.", "VASP, r²SCAN single point with band energies, with its SCF unconverged, 2 runs (8 atoms, 128 k-points, spin-polarised): 18 to 20 min each on 16 vCPUs.", "VASP, check of an input that wasn't run, unfinished: 2 s on 16 vCPUs (AMD EPYC).", "Together these used 43 vCPU-hours."]}}], "notes_on_the_results": {"notes": ["By their coarse meshes of k-points, the list's energies can be several meV off.", "The lowest orders that were compared lie within 1 meV per magnetic atom of each other, so in this method the crystal would order only below about 10 K, if at all, unless other pairs of spins couple more strongly.", "The magnetic order is undecided, since the lowest states are too close to rank with confidence. One of them has a net moment of 7.0 μB per formula unit, and the values are for another. Spins are opposed in all of the Gd–Gd pairs at 3.95 Å and in none at 5.59 Å. The spins form alternating (111) layers, 2.7 Å apart.", "This is the lowest state found from six collinear starts. The list's distances and energies, per Gd, are from rougher runs with fewer k-points, on the structure relaxed from parallel spins. With the full k-points, and relaxed only where that promised a gain, this state lies 0.5 meV per Gd below parallel spins. Relaxing this order promised next to no gain, so its structure is the one to which the parallel start relaxed. The list leaves out further states, from 0.0 up.", "At its size, the gap in r²SCAN is typically 20 to 40% too narrow, by our tests, and can be under half the real one."]}}